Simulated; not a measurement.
{"formula": "K3GdTe2O9", "space_group": "P6_3/mmc", "property": "magnetic ground state among collinear orders", "method": {"name": "r²SCAN", "program": "dft", "known_error": "On compounds whose moments are Gd's in our tests, it told rightly whether a magnet has a net moment or is an antiferromagnet in 74 of 88, and gave a net moment to 14 of the 68 antiferromagnets. Its competing phases and elements may have used any of our builds. Put on one zero, their energies agreed within 0.13 meV per atom in nine of ten, but about one magnetic run in fifty ended in another state."}, "notes": ["The moments are spins alone, and a site's is that within a sphere whose radius is about 0.4 of its atom's shortest bond.", "The values with spin–orbit coupling rest on a further run, with no atom moved and the spins started along c. All the others leave it out.", "The gap in r²SCAN is typically 20 to 30% too narrow, by our tests."], "caution": "Some of these results are doubtful; see the notes after them.", "values": {"magnetic_order": "ferromagnetic", "kind_of_order_is_decided_in_this_method": false, "net_moment_μB_per_formula_unit": 7.0, "magnetisation_T": 0.36, "site_moments_μB": {"Gd": 6.84}, "with_spin_orbit": {"sizes_of_spin_moments_μB": {"Gd": 6.82}, "net_spin_moment_μB_per_formula_unit": 6.97}, "without_it_on_the_same_k_points": {"sizes_of_spin_moments_μB": {"Gd": 6.84}, "net_spin_moment_μB_per_formula_unit": 7.0}, "list_of_orders": [{"order": "spins opposed in 2/3 of the Gd–Gd pairs at 5.99 Å and all at 7.33 Å", "energy_meV_per_magnetic_atom": -0.1}, {"order": "spins opposed in 2/3 of the Gd–Gd pairs at 5.99 Å and half at 7.33 Å", "energy_meV_per_magnetic_atom": -0.1}, {"order": "spins opposed in 2/3 of the Gd–Gd pairs at 5.99 Å and none at 7.33 Å", "energy_meV_per_magnetic_atom": -0.1}, {"order": "spins opposed in none of the Gd–Gd pairs at 5.99 Å and all at 7.33 Å", "energy_meV_per_magnetic_atom": 0.0}, {"order": "parallel spins", "energy_meV_per_magnetic_atom": 0}]}, "structure": {"cell": {"a": 5.991, "c": 14.661}, "sites": [["K", "2b", 0, 0, 0.25], ["K", "4f", "1/3", "2/3", 0.1076], ["Gd", "2a", 0, 0, 0], ["Te", "4f", "1/3", "2/3", 0.6535], ["O", "6h", 0.5271, 0.0542, 0.25], ["O", "12k", 0.1775, 0.355, 0.5899]], "relaxed_in": "r²SCAN", "starting_structure": "a guess, made by putting other elements into another crystal's structure, and relaxing or resizing it with learned potentials"}, "ground_state": {"method": "r²SCAN", "program": "dft", "energy_above_hull_meV_per_atom": 0}, "notes_on_the_results": {"notes": ["By their coarse meshes of k-points, the list's energies can be several meV off.", "The lowest orders that were compared lie within 1 meV per magnetic atom of each other, so in this method the crystal would order only below about 10 K, if at all, unless other pairs of spins couple more strongly.", "The magnetic order is undecided, since the lowest states are too close to rank with confidence. One of them has opposed spins and no net moment, and the values are for another.", "This is the lowest state found from six collinear starts. The list's distances and energies, per Gd, are from rougher runs with fewer k-points, on the structure relaxed from parallel spins. The differences below zero are too small for those runs to tell, and the lowest had no final run. The gap depends on the order: in r²SCAN and on the same k-points, another state, with opposed spins and no net moment, has a gap that is 0.05 eV wider. The list leaves out further states, from 0.0 up."]}}